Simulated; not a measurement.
{"series": "Diffusion of S in place of W, with one W vacancy, along grain boundaries of WSi2 (C11b)", "what_changes": "the boundary", "about": "These values are gathered from the members' own records, and the series may have further members that aren't given here. A pair of members is compared in the methods that have both. The methods disagree on it if two put it in opposite orders, each by more than any stated margin, and it's otherwise too close to tell if one is within that margin. Signs are counted likewise. A percentage is null where the mean size is within the margin. Agreement between methods doesn't show that they're right.", "quantities": [{"quantity": "migration barrier in the easiest direction, in eV", "methods_and_checks": ["r²SCAN forms and saddles in the DFT code, from a learned potential's search, with the other methods as single points on those structures, scaled to their own lattices. They're at 0 K, with one defect in a small periodic cell. Each migration barrier counts from the lowest state in its own cell, so a boundary that binds the mover can have a higher one than the crystal and still carry more. A migration barrier leaves out the cost of forming the defect. Antisites weren't sought beside a guest, while one of the host's own defects stands for any small group that was found with that atom less or more. Too few measurements could be compared to pass or fail our migration barriers in conducting compounds. The mean error of r²SCAN was 1.56 eV for 3 loosely measured activation energies of guests in films of TiN (205% of their size, with all of ours too high). Such measurements disagree widely, and a film may have open gaps between its grains."], "members": [{"member": "(211) twin boundary", "note": "For S in place of W, with one W vacancy, at the boundary: its route along [1-20] passes a form with an atom on another element's site, and such routes weren't sought systematically. For S in place of W, with one W vacancy, at the boundary: its highest hop along [1-20] moves 4 atoms at once, by 6.5 Å in all, in a cell only 8.4 Å wide, so its barrier may depend on that width. In the perfect crystal a lone W vacancy's lowest route passes through antisites in r²SCAN. Those weren't sought systematically beside the guest, so the guest's barrier may be too high, and its values don't compare with that vacancy's.", "r²SCAN": 4.51, "PBEsol": 4.33, "RPBE": 4.14}, {"member": "(112)[1-10] symmetric tilt boundary", "note": "For S in place of W, with one W vacancy, at the boundary: its route along [1-10] passes a form with an atom on another element's site, and such routes weren't sought systematically. At the boundary a lone W vacancy's lowest route passes through antisites in r²SCAN. Those weren't sought systematically beside the guest, so the guest's barrier may be too high, and its values don't compare with that vacancy's. In the perfect crystal a lone W vacancy's lowest route passes through antisites in r²SCAN. Those weren't sought systematically beside the guest, so the guest's barrier may be too high, and its values don't compare with that vacancy's.", "r²SCAN": 5.46, "PBEsol": 5.06, "RPBE": 4.79}], "agreement": {"margin": 0.05, "all methods": {"on_each_member's_sign": {"agree": 2, "disagree": 0}, "on_each_pair's_order": {"agree": 1, "disagree": 0}}, "PBEsol against r²SCAN": {"on_each_member's_sign": {"agree": 2, "disagree": 0}, "on_each_pair's_order": {"agree": 1, "disagree": 0}, "mean_difference": -0.29, "mean_absolute_difference_as_percent_of_the_mean_size": 5.8, "mean_absolute_difference_in_changes_between_members_as_percent_of_their_mean_size": 23.2}, "RPBE against r²SCAN": {"on_each_member's_sign": {"agree": 2, "disagree": 0}, "on_each_pair's_order": {"agree": 1, "disagree": 0}, "mean_difference": -0.52, "mean_absolute_difference_as_percent_of_the_mean_size": 10.4, "mean_absolute_difference_in_changes_between_members_as_percent_of_their_mean_size": 31.6}}}, {"quantity": "segregation energy of the lowest state, in eV (negative where it's bound)", "methods_and_checks": ["r²SCAN forms and saddles in the DFT code, from a learned potential's search, with the other methods as single points on those structures, scaled to their own lattices. They're at 0 K, with one defect in a small periodic cell. Each migration barrier counts from the lowest state in its own cell, so a boundary that binds the mover can have a higher one than the crystal and still carry more. A migration barrier leaves out the cost of forming the defect. Antisites weren't sought beside a guest, while one of the host's own defects stands for any small group that was found with that atom less or more. Too few measurements could be compared to pass or fail our migration barriers in conducting compounds. The mean error of r²SCAN was 1.56 eV for 3 loosely measured activation energies of guests in films of TiN (205% of their size, with all of ours too high). Such measurements disagree widely, and a film may have open gaps between its grains. The perfect crystal's energy, from which a segregation energy counts, is corrected to a cell of 432 sites, by a method's own change there, or else by that of r²SCAN (or RPBE, for RPBE+D4). In MoSi2 and WSi2 a defect's energy can converge slowly with the cell's size. So a weak binding's sign may differ at a lower coverage. "], "members": [{"member": "(211) twin boundary", "note": "For S in place of W, with one W vacancy, at the boundary: its route along [1-20] passes a form with an atom on another element's site, and such routes weren't sought systematically. For S in place of W, with one W vacancy, at the boundary: its highest hop along [1-20] moves 4 atoms at once, by 6.5 Å in all, in a cell only 8.4 Å wide, so its barrier may depend on that width. In the perfect crystal a lone W vacancy's lowest route passes through antisites in r²SCAN. Those weren't sought systematically beside the guest, so the guest's barrier may be too high, and its values don't compare with that vacancy's.", "r²SCAN": -2.87, "PBEsol": -2.32, "RPBE": -2.35}, {"member": "(112)[1-10] symmetric tilt boundary", "note": "For S in place of W, with one W vacancy, at the boundary: its route along [1-10] passes a form with an atom on another element's site, and such routes weren't sought systematically. At the boundary a lone W vacancy's lowest route passes through antisites in r²SCAN. Those weren't sought systematically beside the guest, so the guest's barrier may be too high, and its values don't compare with that vacancy's. In the perfect crystal a lone W vacancy's lowest route passes through antisites in r²SCAN. Those weren't sought systematically beside the guest, so the guest's barrier may be too high, and its values don't compare with that vacancy's.", "r²SCAN": -3.9, "PBEsol": -3.45, "RPBE": -3.33}], "agreement": {"margin": 0.05, "all methods": {"on_each_member's_sign": {"agree": 2, "disagree": 0}, "on_each_pair's_order": {"agree": 1, "disagree": 0}}, "PBEsol against r²SCAN": {"on_each_member's_sign": {"agree": 2, "disagree": 0}, "on_each_pair's_order": {"agree": 1, "disagree": 0}, "mean_difference": 0.5, "mean_absolute_difference_as_percent_of_the_mean_size": 14.8, "mean_absolute_difference_in_changes_between_members_as_percent_of_their_mean_size": 9.7}, "RPBE against r²SCAN": {"on_each_member's_sign": {"agree": 2, "disagree": 0}, "on_each_pair's_order": {"agree": 1, "disagree": 0}, "mean_difference": 0.545, "mean_absolute_difference_as_percent_of_the_mean_size": 16.1, "mean_absolute_difference_in_changes_between_members_as_percent_of_their_mean_size": 4.9}}}, {"quantity": "migration barrier in the easiest direction less the perfect crystal's, in eV", "methods_and_checks": ["r²SCAN forms and saddles in the DFT code, from a learned potential's search, with the other methods as single points on those structures, scaled to their own lattices. They're at 0 K, with one defect in a small periodic cell. Each migration barrier counts from the lowest state in its own cell, so a boundary that binds the mover can have a higher one than the crystal and still carry more. A migration barrier leaves out the cost of forming the defect. Antisites weren't sought beside a guest, while one of the host's own defects stands for any small group that was found with that atom less or more. Too few measurements could be compared to pass or fail our migration barriers in conducting compounds. The mean error of r²SCAN was 1.56 eV for 3 loosely measured activation energies of guests in films of TiN (205% of their size, with all of ours too high). Such measurements disagree widely, and a film may have open gaps between its grains."], "members": [{"member": "(211) twin boundary", "note": "For S in place of W, with one W vacancy, at the boundary: its route along [1-20] passes a form with an atom on another element's site, and such routes weren't sought systematically. For S in place of W, with one W vacancy, at the boundary: its highest hop along [1-20] moves 4 atoms at once, by 6.5 Å in all, in a cell only 8.4 Å wide, so its barrier may depend on that width. In the perfect crystal a lone W vacancy's lowest route passes through antisites in r²SCAN. Those weren't sought systematically beside the guest, so the guest's barrier may be too high, and its values don't compare with that vacancy's.", "r²SCAN": -1.53, "PBEsol": -1.56, "RPBE": -1.41}, {"member": "(112)[1-10] symmetric tilt boundary", "note": "For S in place of W, with one W vacancy, at the boundary: its route along [1-10] passes a form with an atom on another element's site, and such routes weren't sought systematically. At the boundary a lone W vacancy's lowest route passes through antisites in r²SCAN. Those weren't sought systematically beside the guest, so the guest's barrier may be too high, and its values don't compare with that vacancy's. In the perfect crystal a lone W vacancy's lowest route passes through antisites in r²SCAN. Those weren't sought systematically beside the guest, so the guest's barrier may be too high, and its values don't compare with that vacancy's.", "r²SCAN": -0.58, "PBEsol": -0.83, "RPBE": -0.76}], "agreement": {"margin": 0.05, "all methods": {"on_each_member's_sign": {"agree": 2, "disagree": 0}, "on_each_pair's_order": {"agree": 1, "disagree": 0}}, "PBEsol against r²SCAN": {"on_each_member's_sign": {"agree": 2, "disagree": 0}, "on_each_pair's_order": {"agree": 1, "disagree": 0}, "mean_difference": -0.14, "mean_absolute_difference_as_percent_of_the_mean_size": 13.3, "mean_absolute_difference_in_changes_between_members_as_percent_of_their_mean_size": 23.2}, "RPBE against r²SCAN": {"on_each_member's_sign": {"agree": 2, "disagree": 0}, "on_each_pair's_order": {"agree": 1, "disagree": 0}, "mean_difference": -0.03, "mean_absolute_difference_as_percent_of_the_mean_size": 14.2, "mean_absolute_difference_in_changes_between_members_as_percent_of_their_mean_size": 31.6}}}, {"quantity": "activation energy of that mover's dilute flux in the easiest direction less the perfect crystal's, in eV (with the segregation energy counted)", "methods_and_checks": ["r²SCAN forms and saddles in the DFT code, from a learned potential's search, with the other methods as single points on those structures, scaled to their own lattices. They're at 0 K, with one defect in a small periodic cell. Each migration barrier counts from the lowest state in its own cell, so a boundary that binds the mover can have a higher one than the crystal and still carry more. A migration barrier leaves out the cost of forming the defect. Antisites weren't sought beside a guest, while one of the host's own defects stands for any small group that was found with that atom less or more. Too few measurements could be compared to pass or fail our migration barriers in conducting compounds. The mean error of r²SCAN was 1.56 eV for 3 loosely measured activation energies of guests in films of TiN (205% of their size, with all of ours too high). Such measurements disagree widely, and a film may have open gaps between its grains. The perfect crystal's energy, from which a segregation energy counts, is corrected to a cell of 432 sites, by a method's own change there, or else by that of r²SCAN (or RPBE, for RPBE+D4). In MoSi2 and WSi2 a defect's energy can converge slowly with the cell's size. So a weak binding's sign may differ at a lower coverage. "], "members": [{"member": "(211) twin boundary", "note": "For S in place of W, with one W vacancy, at the boundary: its route along [1-20] passes a form with an atom on another element's site, and such routes weren't sought systematically. For S in place of W, with one W vacancy, at the boundary: its highest hop along [1-20] moves 4 atoms at once, by 6.5 Å in all, in a cell only 8.4 Å wide, so its barrier may depend on that width. In the perfect crystal a lone W vacancy's lowest route passes through antisites in r²SCAN. Those weren't sought systematically beside the guest, so the guest's barrier may be too high, and its values don't compare with that vacancy's.", "r²SCAN": -4.4, "PBEsol": -3.88, "RPBE": -3.75}, {"member": "(112)[1-10] symmetric tilt boundary", "note": "For S in place of W, with one W vacancy, at the boundary: its route along [1-10] passes a form with an atom on another element's site, and such routes weren't sought systematically. At the boundary a lone W vacancy's lowest route passes through antisites in r²SCAN. Those weren't sought systematically beside the guest, so the guest's barrier may be too high, and its values don't compare with that vacancy's. In the perfect crystal a lone W vacancy's lowest route passes through antisites in r²SCAN. Those weren't sought systematically beside the guest, so the guest's barrier may be too high, and its values don't compare with that vacancy's.", "r²SCAN": -4.48, "PBEsol": -4.28, "RPBE": -4.08}], "agreement": {"margin": 0.05, "all methods": {"on_each_member's_sign": {"agree": 2, "disagree": 0}, "on_each_pair's_order": {"agree": 1, "disagree": 0}}, "PBEsol against r²SCAN": {"on_each_member's_sign": {"agree": 2, "disagree": 0}, "on_each_pair's_order": {"agree": 1, "disagree": 0}, "mean_difference": 0.36, "mean_absolute_difference_as_percent_of_the_mean_size": 8.1, "mean_absolute_difference_in_changes_between_members_as_percent_of_their_mean_size": 400.0}, "RPBE against r²SCAN": {"on_each_member's_sign": {"agree": 2, "disagree": 0}, "on_each_pair's_order": {"agree": 1, "disagree": 0}, "mean_difference": 0.525, "mean_absolute_difference_as_percent_of_the_mean_size": 11.8, "mean_absolute_difference_in_changes_between_members_as_percent_of_their_mean_size": 312.5}}}]}